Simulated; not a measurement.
{"material": "F-43m CdS(110) on F-43m CdSe(110)", "family": "junctions of semiconductors and insulators", "design": {"substrate": "CdSe F-43m", "film": "CdS F-43m", "fit": 1}, "method": "One abrupt interface between two stoichiometric slabs in vacuum, at 0 K, with the film strained to the substrate. The bulk runs that line the slabs up are on that build too, but HSE06's edges are from an earlier one, and keep the places that they have there against the middle of r²SCAN+rVV10's gap. Indices are on the axes of each space group's standard setting. Each crystal was relaxed beforehand in r²SCAN+rVV10 in VASP. The learned potential PET-MAD ranked its faces and endings, and with D3 chose the arrangement, and but for magnetic metals and some other magnets set the film's thinning and inner displacements and each slab's far face, which DFT holds as they are. On earlier builds of our DFT code (PAW, 480 eV, dipole correction), r²SCAN+rVV10 first relaxed up to 6 Å on each side of the interface, and the same atoms of each slab alone, for up to three pairs of endings. The values are those of the pair with the highest work of separation less the cost of its two cuts, which is the potential's less what the bare slabs gain in DFT. Band edges are those of the unstrained bulk crystals in HSE06, plus any spin–orbit shift, lined up by the atoms' potentials in each slab's middle, and followed to the interface along any field there. The spin–orbit shifts of CdSe and CdS are from r²SCAN in VASP.", "check_against_measurements": {"summary": "The valence offsets were compared with published measurements on 103 pairs, whatever face was measured, and the conduction offsets on 40, many of them derived from measured gaps. They were 0.91 and 0.93 eV off (root mean square). Half of the valence offsets were within 0.38 eV, but 19 missed by over 1 eV, and the worst by 3.9 eV. Sorted afterwards, those with a face that is said to be made neutral by a partly filled plane, or with a warning of a field, did no better than predicting no change, and those with a gap of over 6 eV were about 1.2 eV off. The work and the dipole are unchecked. About a fifth of the library was added after this comparison: most of its magnets, ordered alloys and semimetals, every crystal of over 24 atoms, and those with Pr, Nd or a noble gas.", "properties": {"valence offset": {"bar": "missed, with a mean error in a change of 0.92 eV, against a bar of 0.35 and 1.76 for predicting no change", "least_change_taken_as_resolved": "0.95 eV"}, "conduction offset": {"bar": "missed, with a mean error in a change of 0.70 eV, against a bar of 0.35 and 1.42 for predicting no change", "least_change_taken_as_resolved": "0.95 eV"}}}, "known_limit": "Our DFT code often warns that a k-mesh, which is shifted off Γ, lacks the crystal's symmetry. For 107 bulk crystals with that warning, the HSE06 gaps were within 0.1 eV of VASP's. Its effect on the slabs is untested.", "warnings": ["Nothing tests how far the two crystals would react in time, or whether this interface could be grown. Other faces, endings or oxygen contents can give very different values."], "caution": "Some of these results are doubtful; see the notes after them.", "substrate": {"formula": "CdSe", "space_group": "F-43m", "lattice_lengths_A": [6.111, 6.111, 6.111], "face": "(110)", "cells_in_the_ending": 1, "outer_planes_before_relaxing": "CdSe, CdSe at 2.2 Å", "on_the_relaxed_bare_face": "each element's outermost atom lies at a depth of 0.0 Å for Se and 0.7 Å for Cd", "hse06_gap_eV": 1.39, "r2scan_rvv10_gap_without_spin_orbit_coupling_eV": 1.02, "spin_orbit_coupling_included": true, "bare_ionisation_energy_eV": 6.15, "bare_electron_affinity_eV": 4.76}, "film": {"formula": "CdS", "space_group": "F-43m", "lattice_lengths_A": [5.862, 5.862, 5.862], "face": "(110)", "cells_in_the_ending": 1, "outer_planes_before_relaxing": "CdS, CdS at 2.1 Å", "on_the_relaxed_bare_face": "each element's outermost atom lies at a depth of 0.0 Å for S and 0.6 Å for Cd", "note": "The lattice lengths are the unstrained crystal's, and the bare levels the strained film's.", "hse06_gap_eV": 2.11, "r2scan_rvv10_gap_without_spin_orbit_coupling_eV": 1.51, "spin_orbit_coupling_included": true, "bare_ionisation_energy_eV": 6.68, "bare_electron_affinity_eV": 4.57}, "fit": "1 cell of CdS(110) on 1 of CdSe(110), with [1-10] along [1-10], in 26.4 Å² and 44 atoms; the film is strained by +4.2% and +4.2% in the plane and −4.1% along its normal", "values": {"valence_offset_eV": -0.53, "conduction_offset_eV": 0.19, "work_of_separation_J_per_m2": 1.02, "shortest_distance_across_A": 2.55, "interface_dipole_eV": -0.01, "alignment": "straddling (type I), with the lower conduction edge in CdSe and the higher valence edge in CdSe"}, "standard_errors": {}, "definitions": {"valence_offset_eV": "The film's valence edge less the substrate's.", "conduction_offset_eV": "The film's conduction edge less the substrate's.", "work_of_separation_J_per_m2": "The energy to part the interface into two relaxed slabs, with the film still strained.", "shortest_distance_across_A": "The shortest distance between an atom of the substrate and one of the film.", "interface_dipole_eV": "How far joining raises the film's levels against the substrate's, from where a common vacuum level puts them."}, "search": ["the learned potential PET-MAD, with D3's dispersion, relaxed 32 placings, and has a work of separation of 1.01 J/m² for this one", "CdSe ends, before relaxing and in one cell of its face, in CdSe, CdSe at 2.2 Å", "CdS ends, before relaxing and in one cell of its face, in CdS, CdS at 2.1 Å"], "other_endings": [], "bonding": "shortest distance across 2.55 Å (S–Cd, the film's atom first); contacts within 1.17 times their covalent radii and 0.7 Å of both atoms' shortest: S–Cd 3.8 per nm² at 2.55 Å, Cd–Se 3.8 per nm² at 2.65 Å", "structure": {"cell_A": [[4.321, 0.0, 0.0], [0.0, 6.111, 0.0], [0.0, 0.0, 57.6]], "symbols": "Cd Se Cd Se Cd Se Cd Se Cd Se Cd Se Cd Se Cd Se Cd Se Cd Se Cd Se Cd S Cd S Cd S Cd S Cd S Cd S Cd S Cd S Cd S Cd S Cd S", "substrate_atoms": 22, "positions_from_the_learned_potential_A": [[0.0, 0.48, 7.67], [2.17, 1.69, 6.94], [2.17, 3.07, 9.17], [0.0, 4.6, 9.34], [0.01, 0.04, 11.49], [2.16, 1.57, 11.4], [2.16, 3.06, 13.6], [0.0, 4.58, 13.6], [0.0, 0.0, 15.76], [2.16, 1.53, 15.76], [2.16, 3.06, 17.92], [0.0, 4.58, 17.92], [0.0, 0.0, 20.08], [2.16, 1.53, 20.08], [2.16, 3.06, 22.24], [0.0, 4.58, 22.24], [0.01, 6.11, 24.4], [2.17, 1.52, 24.39], [2.17, 3.05, 26.54], [0.01, 4.58, 26.55], [0.0, 6.1, 28.72], [2.16, 1.53, 28.7], [2.18, 3.59, 50.07], [0.02, 4.67, 50.66], [0.02, 0.14, 48.69], [2.18, 1.56, 48.58], [2.18, 3.18, 46.56], [0.02, 4.61, 46.64], [0.02, 0.09, 44.63], [2.18, 1.52, 44.63], [2.18, 3.14, 42.65], [0.02, 4.58, 42.65], [0.02, 0.09, 40.66], [2.18, 1.52, 40.66], [2.18, 3.14, 38.67], [0.02, 4.58, 38.67], [0.02, 0.09, 36.69], [2.18, 1.52, 36.69], [2.17, 3.16, 34.72], [0.01, 4.58, 34.7], [0.01, 0.11, 32.73], [2.18, 1.52, 32.73], [2.17, 3.17, 30.78], [0.01, 4.58, 30.76]], "relaxed_positions_A": [[0.0, 0.48, 7.67], [2.17, 1.69, 6.94], [2.17, 3.07, 9.17], [0.0, 4.6, 9.34], [0.01, 0.04, 11.49], [2.16, 1.57, 11.4], [2.16, 3.06, 13.6], [0.0, 4.58, 13.6], [0.0, 0.0, 15.76], [2.16, 1.53, 15.76], [2.16, 3.06, 17.92], [0.0, 4.58, 17.92], [0.0, 0.0, 20.08], [2.16, 1.53, 20.08], [2.16, 3.06, 22.24], [0.0, 4.58, 22.24], [0.0, 6.11, 24.4], [2.16, 1.52, 24.39], [2.17, 3.05, 26.54], [0.01, 4.58, 26.55], [0.01, 6.1, 28.72], [2.17, 1.53, 28.7], [2.18, 3.6, 50.08], [0.02, 4.68, 50.67], [0.02, 0.14, 48.7], [2.18, 1.56, 48.59], [2.18, 3.18, 46.57], [0.02, 4.62, 46.65], [0.01, 0.1, 44.64], [2.17, 1.53, 44.64], [2.17, 3.15, 42.66], [0.01, 4.58, 42.65], [0.01, 0.1, 40.67], [2.17, 1.53, 40.67], [2.17, 3.15, 38.68], [0.01, 4.58, 38.68], [0.01, 0.1, 36.7], [2.17, 1.53, 36.69], [2.17, 3.16, 34.72], [0.01, 4.59, 34.71], [0.01, 0.12, 32.73], [2.17, 1.53, 32.74], [2.17, 3.18, 30.78], [0.01, 4.58, 30.77]], "largest_force_eV_per_A": 0.008}, "notes_on_the_results": {"warnings": [""]}, "run_times": ["structure search with the learned potential PET-MAD and D3 (44 atoms): 121 s on 16 vCPUs (AMD EPYC).", "r²SCAN+rVV10 potentials and edges of a bulk crystal in our DFT code, 2 runs (2 atoms): 6 to 13 s each on 16 vCPUs (Intel Xeon).", "HSE06 band edges of a bulk crystal in our DFT code, 2 runs (2 atoms): 7 to 11 s each on 16 vCPUs (Intel Xeon).", "r²SCAN+rVV10 relaxation of a slab in our DFT code, 3 runs (22 to 44 atoms): 29 to 40 s each on 16 vCPUs (AMD EPYC).", "r²SCAN+rVV10 single point of a slab in our DFT code, 3 runs (22 to 44 atoms): 18 to 55 s each on 16 vCPUs (AMD EPYC).", "r²SCAN+rVV10 single point of a slab in our DFT code, 6 runs (22 to 44 atoms): 28 to 107 s each on 8 vCPUs (Intel Xeon).", "potentials and band edges of a bulk crystal in our DFT code, in r²SCAN+rVV10, 2 runs (2 atoms): 4 s each on 16 vCPUs (AMD EPYC).", "r²SCAN+rVV10 relaxation of a slab in our DFT code (44 atoms): 78 s on 16 vCPUs (Intel Xeon).", "r²SCAN+rVV10 relaxation of a slab in our DFT code, 2 runs (22 atoms): 58 to 76 s each on 8 vCPUs (Intel Xeon).", "HSE06 band edges of CdSe, at listed points and over the zone, in our DFT code (2 atoms): 10 s on 16 vCPUs (AMD EPYC).", "HSE06 band edges of CdS, at listed points and over the zone, in our DFT code (2 atoms): 10 s on 16 vCPUs (AMD EPYC)."]}